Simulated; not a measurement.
{"formula": "La3In4Si", "space_group": "I4/mcm", "property": "plasma frequency and Fermi velocity", "method": {"name": "r²SCAN", "program": "The DFT code and BoltzTraP2 26.3.1", "known_error": "In our tests on 28 metals, its plasma frequencies missed the measured ones by 13% in the median and were mostly too high, most of all in the magnets Fe and FeSn, at 1.7 and 2.6 times the measured."}, "notes": ["BoltzTraP2 interpolated the bands from 726 irreducible k-points. The sums over the Fermi surface are at 300 K, without spin–orbit coupling. The plasma frequency is Drude's, unscreened. All electrons are taken to have one mean free path λ, which isn't calculated. Correlations that make electrons heavier are left out."], "values": {"plasma_frequency_eV": 2.2, "rms_fermi_velocity_1e5_m_per_s": 2.72, "resistivity_times_mean_free_path_1e-16_ohm_m2": 31.5, "lowest_plasma_frequency_eV": 2.19, "highest_plasma_frequency_eV": 2.21, "resistivity_times_mean_free_path_along_best_axis_1e-16_ohm_m2": 31.4, "resistivity_times_mean_free_path_along_worst_axis_1e-16_ohm_m2": 31.6}, "structure": {"cell": {"a": 8.668, "c": 12.142}, "sites": [["La", "4a", 0, 0, 0.25], ["La", "8h", 0.1665, 0.6665, 0], ["In", "16l", 0.1422, 0.6422, 0.3152], ["Si", "4c", 0, 0, 0]], "relaxed_in": "r²SCAN", "starting_structure": "a guess, made by putting other elements into another crystal's structure, and relaxing or resizing it with learned potentials"}, "ground_state": {"method": "r²SCAN", "program": "dft", "energy_above_hull_meV_per_atom": 40, "magnetic_order": "none"}, "notes_on_the_results": {"notes": ["The plasma frequency is 2.21 eV in the ab plane and 2.19 along c, with a root mean square of 2.20. On their own k-mesh, these sums have 0.72 states per eV and atom at the Fermi level.", "The resistivity times λ is 31.4 × 10⁻¹⁶ Ω m² in the ab plane and 31.6 along c, with a harmonic mean of 31.5."]}, "run_times": {"this_property": ["r²SCAN single point with band energies, 9 runs (16 atoms, 5×5×5 k-mesh): from 13 s (bands at 27 k-points) to 78 s (bands at 726 k-points) on 16 vCPUs (Intel Xeon), summing to 7.4 min.", "BoltzTraP2, band interpolation and Boltzmann transport, 5 runs (16 atoms, 7 bands): from 2 s (27 irreducible k-points) to 7 s (726 irreducible k-points) on 4 vCPUs (AMD EPYC), summing to 18 s.", "Together these used 2.0 vCPU-hours."]}}